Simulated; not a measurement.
{"material": "Pm-3m SrMg(100) on P-4m2 Ga₂AsP(100) [zincblende (110)]", "family": "metals on semiconductors and insulators", "design": {"substrate": "Ga2AsP", "film": "SrMg", "fit": 1}, "method": "One abrupt interface between two stoichiometric slabs in vacuum, at 0 K, with the film strained to the substrate. Indices are on the axes of each space group's standard setting. Each crystal was relaxed beforehand in r²SCAN+rVV10 in VASP. The learned potential PET-MAD ranked its faces and endings, and with D3 chose the arrangement, and but for magnetic metals and some other magnets set the film's thinning and inner displacements and each slab's far face, which DFT holds as they are. r²SCAN+rVV10 in our DFT code (PAW, 480 eV, dipole correction) relaxed up to 6 Å on each side of the interface, and the same atoms of each slab alone, for up to three pairs of endings. The values are those of the pair with the highest work of separation less the cost of its two cuts, which is the potential's less what the bare slabs gain in DFT. Band edges are those of the unstrained bulk crystals in HSE06, plus any spin–orbit shift from r²SCAN in VASP, lined up by the atoms' potentials in each slab's middle, and followed to the interface along any field there.", "check_against_measurements": {"summary": "The barriers were compared with published measurements on 249 pairs, whatever face was measured and with a pair's two barriers related by its measured gap, and were 0.45 eV off for electrons and 0.53 for holes (root mean square), with the largest misses on wide gaps. Their differences between two substrates under one metal beat predicting none, though for electrons only narrowly without the gaps of over 5 eV, but those between two metals on one substrate didn't: they were 0.44 eV off against 0.38, though 70% of those measured at 0.2 eV or more had the right sign. The works were compared with those of 62 pairs, mostly from liquid drops on ceramics or glass and then raised by 28% (the median by which the solid metals' calculated surface energies exceed their liquids' measured surface tensions), and were 0.76 J/m² too high on average, most of all on nitrides, SiC and diamond, and their differences were worse than predicting none (1.04 against 0.54 J/m²). The dipole is unchecked. Where two metals' barriers were calculated to differ by 0.65 eV or more, the measured difference was typically a third of that, so a ranking of metals is the calculation's, and may not hold in real contacts. The 25 electron barriers that were calculated at 0.6 eV or less, with 1.5 eV or more for holes, were 0.5 eV too low on average. About a fifth of the library was added after this comparison: most of its magnets, ordered alloys and semimetals, every crystal of over 24 atoms, and those with Pr, Nd or a noble gas. Eleven electron barriers with those metals, seven of them Cr's, were then 0.77 eV off, or 0.43 without Cr on BN, which was 2.2 eV too low. Three more were stopped unfinished.", "properties": {"electron barrier": {"bar": "missed, with an error in a change of substrate of 0.63 eV, against a bar of 0.40 and 1.31 for predicting no change", "least_change_taken_as_resolved": "0.65 eV"}, "hole barrier": {"bar": "missed, with an error in a change of substrate of 0.80 eV, against a bar of 0.40 and 1.71 for predicting no change", "least_change_taken_as_resolved": "0.8 eV"}}, "failed": {"a barrier's change between two metals on one substrate": "an error of 0.44 eV, against a bar of 0.40 and 0.38 for predicting no change", "work of separation": "an error in a change of 1.04 J/m², against a bar of 0.45 and 0.54 for predicting no change"}}, "known_limit": "Against measurements of liquid metals on crystals with a gap, this method's works of separation did worse than predicting no change. They are those of ideal, clean faces, and can be many times the measured ones, above all on diamond, SiC and nitrides.", "warnings": ["Under this face, Ga₂AsP's ordered cell has planes with unlike shares of As and P, where a random alloy's are alike. So its bare levels and the values belong to this ordering and ending, and needn't be the alloy's.", "Ga₂AsP is a small ordered cell, which stands for a crystal whose mixed atoms are usually disordered. Its gap and band edges may differ from a random one's by a few tenths of an eV.", "Nothing tests how far the two crystals would react in time, or whether this interface could be grown. Other faces, endings or oxygen contents can give very different values."], "caution": "Some of these results are doubtful; see the notes after them.", "substrate": {"formula": "Ga2AsP", "space_group": "P-4m2", "lattice_lengths_A": [3.912, 3.912, 5.561], "face": "(100)", "cells_in_the_ending": 1, "outer_planes_before_relaxing": "GaP, GaAs at 2.0 Å", "on_the_relaxed_bare_face": "each element's outermost atom lies at a depth of 0.0 Å for P, 0.5 Å for Ga and 2.1 Å for As", "hse06_gap_eV": 1.76, "r2scan_rvv10_gap_without_spin_orbit_coupling_eV": 1.45, "spin_orbit_coupling_included": true, "bare_ionisation_energy_eV": 5.4, "bare_electron_affinity_eV": 3.64}, "film": {"formula": "SrMg", "space_group": "Pm-3m", "lattice_lengths_A": [4.179, 4.179, 4.179], "face": "(100)", "cells_in_the_ending": 1, "outer_planes_before_relaxing": "Mg, Sr at 2.1 Å", "on_the_relaxed_bare_face": "each element's outermost atom lies at a depth of 0.0 Å for Mg and 1.8 Å for Sr", "note": "The lattice lengths are the unstrained crystal's, and the bare levels the strained film's.", "bare_work_function_eV": 3.44}, "fit": "6 cells of SrMg(100) on 5 of Ga₂AsP(100), with [012] along [02-1], in 108.8 Å² and 156 atoms; the film is strained by +4.7% and −0.8% in the plane and −2.1% along its normal", "values": {"electron_barrier_eV": 0.95, "hole_barrier_eV": 0.81, "work_of_separation_J_per_m2": 1.81, "shortest_distance_across_A": 2.51, "interface_dipole_eV": -1.15}, "standard_errors": {}, "definitions": {"electron_barrier_eV": "The substrate's conduction edge less the Fermi level.", "hole_barrier_eV": "The Fermi level less the substrate's valence edge.", "work_of_separation_J_per_m2": "The energy to part the interface into two relaxed slabs, with the film still strained.", "shortest_distance_across_A": "The shortest distance between an atom of the substrate and one of the film.", "interface_dipole_eV": "How far joining raises the film's levels against the substrate's, from where a common vacuum level puts them."}, "search": ["the learned potential PET-MAD, with D3's dispersion, relaxed 32 placings of 4 pairs of endings, and has a work of separation of 1.82 J/m² for this one", "Ga₂AsP ends, before relaxing and in one cell of its face, in GaP, GaAs at 2.0 Å", "SrMg ends, before relaxing and in one cell of its face, in Mg, Sr at 2.1 Å", "Ga₂AsP's indices are on its ordered cell's axes, and its (100) is the (110) face of its parent zincblende"], "other_endings": ["in the same DFT with Ga₂AsP ending in GaAs, GaP at 2.0 Å, which ranks 0.32 J/m² behind: electron barrier 0.89 eV, hole barrier 0.87 eV, dipole −1.07 eV and work of separation 1.49 J/m², with a bare ionisation energy of 5.38 eV for Ga₂AsP and Mg–As nearest across (its joined cell's furthest atom, of Mg, moved 1.25 Å; less sure, for a rearranged joined cell and a slab that may have changed form)", "in the same DFT with SrMg ending in Sr, Mg at 2.1 Å, which ranks 0.44 J/m² behind: electron barrier 1.16 eV, hole barrier 0.60 eV, dipole −1.98 eV and work of separation 1.38 J/m², with a bare work function of 2.82 eV for SrMg and Sr–P nearest across (its joined cell's furthest atom, of Sr, moved 1.75 Å; less sure, for a rearranged joined cell)"], "bonding": "shortest distance across 2.51 Å (Mg–P, the film's atom first); contacts within 1.17 times their covalent radii and 0.7 Å of both atoms' shortest: Mg–P 7.4 per nm² at 2.51–2.74 Å, Mg–Ga 8.3 per nm² at 2.69–2.97 Å, Mg–As 1.8 per nm² at 2.74–2.79 Å, Sr–Ga 5.5 per nm² at 2.89–3.45 Å, Sr–P 1.8 per nm² at 2.96–3.16 Å", "structure": {"cell_A": [[-7.824, 5.561, 0.0], [-3.912, -11.122, 0.0], [0.0, 0.0, 48.0]], "symbols": "Ga As Ga P Ga As Ga P Ga As Ga P Ga As Ga P Ga As Ga P Ga As Ga P Ga As Ga P Ga As Ga P Ga As Ga P Ga As Ga P Ga As Ga P Ga As Ga P Ga As Ga P Ga As Ga P Ga As Ga P Ga As Ga P Ga As Ga P Ga As Ga P Ga As Ga P Ga As Ga P Ga As Ga P Ga As Ga P Ga As Ga P Ga As Ga P Ga As Ga P Ga As Ga P Ga As Ga P Ga As Ga P Ga As Ga P Ga As Ga P Sr Mg Sr Mg Sr Mg Sr Mg Sr Mg Sr Mg Sr Mg Sr Mg Sr Mg Sr Mg Sr Mg Sr Mg Sr Mg Sr Mg Sr Mg Sr Mg Sr Mg Sr Mg", "substrate_atoms": 120, "positions_from_the_learned_potential_A": [[-5.87, -1.01, 8.17], [-7.82, -5.39, 7.44], [-7.82, -4.13, 9.56], [-5.86, -2.78, 9.7], [-5.86, -1.41, 11.65], [-7.82, -5.52, 11.6], [-7.82, -4.12, 13.58], [-5.87, -2.78, 13.58], [-5.87, -1.44, 15.54], [-7.82, -5.56, 15.54], [-7.82, -4.12, 17.49], [-5.87, -2.78, 17.49], [-5.87, -1.44, 19.45], [-7.82, -5.56, 19.45], [-7.82, -4.12, 21.41], [-5.87, -2.78, 21.41], [-5.87, -1.44, 23.36], [-7.82, -5.56, 23.36], [-7.83, -4.17, 25.34], [-5.88, -2.82, 25.25], [-5.88, -1.43, 27.09], [-7.81, -5.6, 27.31], [-7.78, -4.26, 29.35], [-5.93, -2.85, 29.02], [-9.78, -6.57, 8.17], [-7.82, 0.17, 7.44], [-7.82, 1.43, 9.56], [-5.86, 2.78, 9.7], [-5.86, 4.15, 11.65], [-7.82, 0.04, 11.6], [-7.82, 1.44, 13.58], [-5.87, 2.78, 13.58], [-5.87, 4.12, 15.54], [-7.82, 0.0, 15.54], [-7.82, 1.44, 17.49], [-5.87, 2.78, 17.49], [-5.87, 4.12, 19.45], [-7.82, 0.0, 19.45], [-7.82, 1.44, 21.41], [-5.87, 2.78, 21.41], [-5.87, 4.12, 23.36], [-7.82, 0.0, 23.36], [-7.81, 1.45, 25.33], [-5.87, 2.78, 25.33], [-5.86, 4.1, 27.29], [-7.79, 0.1, 27.37], [-7.9, 1.36, 29.61], [-5.92, 3.04, 29.44], [-1.96, -1.01, 8.17], [-3.91, -5.39, 7.44], [-3.91, -4.13, 9.56], [-1.95, -2.78, 9.7], [-1.95, -1.41, 11.65], [-3.91, -5.52, 11.6], [-3.91, -4.12, 13.58], [-1.96, -2.78, 13.58], [-1.96, -1.44, 15.54], [-3.91, -5.56, 15.54], [-3.91, -4.12, 17.49], [-1.96, -2.78, 17.49], [-1.96, -1.44, 19.45], [-3.91, -5.56, 19.45], [-3.91, -4.12, 21.41], [-1.96, -2.78, 21.41], [-1.96, -1.44, 23.36], [-3.91, -5.56, 23.36], [-3.91, -4.12, 25.29], [-1.97, -2.79, 25.29], [-2.07, -1.42, 27.19], [-3.89, -5.59, 27.22], [-3.98, -4.33, 29.28], [-2.11, -2.8, 29.18], [-5.87, -6.57, 8.17], [-3.91, 0.17, 7.44], [-3.91, 1.43, 9.56], [-5.86, -8.34, 9.7], [-5.86, -6.97, 11.65], [-3.91, 0.04, 11.6], [-3.91, 1.44, 13.58], [-5.87, -8.34, 13.58], [-5.87, -7.0, 15.54], [-3.91, 0.0, 15.54], [-3.91, 1.44, 17.49], [-5.87, -8.34, 17.49], [-5.87, -7.0, 19.45], [-3.91, 0.0, 19.45], [-3.91, 1.44, 21.41], [-5.87, -8.34, 21.41], [-5.87, -7.0, 23.36], [-3.91, 0.0, 23.36], [-3.94, 1.41, 25.36], [-5.89, -8.35, 25.36], [-5.83, -7.03, 27.34], [-3.97, 0.08, 27.45], [-2.69, -1.14, 30.98], [-5.56, -8.05, 29.53], [-9.78, -1.01, 8.17], [-3.91, -10.95, 7.44], [-3.91, -9.69, 9.56], [-9.78, -2.78, 9.7], [-9.78, -1.41, 11.65], [-3.91, -11.08, 11.6], [-3.91, -9.68, 13.58], [-9.78, -2.78, 13.58], [-9.78, -1.44, 15.54], [0.0, 0.0, 15.54], [-3.91, -9.68, 17.49], [-9.78, -2.78, 17.49], [-9.78, -1.44, 19.45], [0.0, 0.0, 19.45], [-3.91, -9.68, 21.41], [-9.78, -2.78, 21.41], [-9.78, -1.44, 23.36], [0.0, 0.0, 23.36], [-3.93, -9.65, 25.28], [-9.76, -2.79, 25.3], [-9.7, -1.4, 27.2], [-0.03, 0.0, 27.22], [-3.75, -9.62, 29.22], [-9.64, -2.68, 29.15], [-8.42, -2.3, 40.56], [-3.52, -6.93, 38.52], [-8.41, -2.3, 36.49], [-3.48, -6.91, 34.07], [-8.23, -2.16, 31.9], [-3.47, -6.79, 30.47], [-6.46, 3.26, 40.56], [-1.57, -1.37, 38.52], [-6.45, 3.26, 36.49], [-1.43, -1.44, 34.42], [-6.36, 2.89, 32.37], [-8.07, 4.46, 29.71], [-4.5, -9.71, 40.56], [-3.52, 2.33, 38.52], [-4.5, -9.71, 36.49], [-7.38, -8.51, 34.52], [-4.84, -9.78, 32.24], [-3.63, 1.57, 29.71], [-6.46, -6.01, 40.56], [-9.39, -5.08, 38.52], [-6.45, -6.0, 36.49], [-9.38, -5.13, 34.15], [-6.44, -6.06, 31.86], [-9.66, -5.26, 30.94], [-2.55, -4.15, 40.56], [-5.48, -3.23, 38.52], [-2.54, -4.15, 36.49], [-5.5, -3.37, 34.3], [-2.18, -4.12, 32.23], [-4.94, -2.82, 31.34], [-4.5, -0.45, 40.56], [-7.43, 0.48, 38.52], [-4.5, -0.44, 36.49], [-7.55, 0.45, 34.65], [-4.48, -0.24, 33.09], [-5.74, -0.38, 29.78]], "relaxed_positions_A": [[-5.87, -1.01, 8.17], [-7.82, -5.39, 7.44], [-7.82, -4.13, 9.56], [-5.86, -2.78, 9.7], [-5.86, -1.41, 11.65], [-7.82, -5.52, 11.6], [-7.82, -4.12, 13.58], [-5.87, -2.78, 13.58], [-5.87, -1.44, 15.54], [-7.82, -5.56, 15.54], [-7.82, -4.12, 17.49], [-5.87, -2.78, 17.49], [-5.87, -1.44, 19.45], [-7.82, -5.56, 19.45], [-7.82, -4.12, 21.41], [-5.87, -2.78, 21.41], [-5.87, -1.44, 23.36], [-7.82, -5.56, 23.36], [-7.82, -4.17, 25.35], [-5.87, -2.81, 25.26], [-5.85, -1.4, 27.11], [-7.82, -5.6, 27.33], [-7.74, -4.24, 29.39], [-5.89, -2.85, 28.99], [-9.78, -6.57, 8.17], [-7.82, 0.17, 7.44], [-7.82, 1.43, 9.56], [-5.86, 2.78, 9.7], [-5.86, 4.15, 11.65], [-7.82, 0.04, 11.6], [-7.82, 1.44, 13.58], [-5.87, 2.78, 13.58], [-5.87, 4.12, 15.54], [-7.82, 0.0, 15.54], [-7.82, 1.44, 17.49], [-5.87, 2.78, 17.49], [-5.87, 4.12, 19.45], [-7.82, 0.0, 19.45], [-7.82, 1.44, 21.41], [-5.87, 2.78, 21.41], [-5.87, 4.12, 23.36], [-7.82, 0.0, 23.36], [-7.81, 1.45, 25.34], [-5.87, 2.79, 25.32], [-5.88, 4.1, 27.29], [-7.78, 0.09, 27.37], [-7.93, 1.34, 29.61], [-5.96, 3.04, 29.43], [-1.96, -1.01, 8.17], [-3.91, -5.39, 7.44], [-3.91, -4.13, 9.56], [-1.95, -2.78, 9.7], [-1.95, -1.41, 11.65], [-3.91, -5.52, 11.6], [-3.91, -4.12, 13.58], [-1.96, -2.78, 13.58], [-1.96, -1.44, 15.54], [-3.91, -5.56, 15.54], [-3.91, -4.12, 17.49], [-1.96, -2.78, 17.49], [-1.96, -1.44, 19.45], [-3.91, -5.56, 19.45], [-3.91, -4.12, 21.41], [-1.96, -2.78, 21.41], [-1.96, -1.44, 23.36], [-3.91, -5.56, 23.36], [-3.9, -4.11, 25.3], [-1.96, -2.78, 25.29], [-2.07, -1.4, 27.19], [-3.88, -5.59, 27.22], [-3.96, -4.31, 29.29], [-2.08, -2.81, 29.12], [-5.87, -6.57, 8.17], [-3.91, 0.17, 7.44], [-3.91, 1.43, 9.56], [-5.86, -8.34, 9.7], [-5.86, -6.97, 11.65], [-3.91, 0.04, 11.6], [-3.91, 1.44, 13.58], [-5.87, -8.34, 13.58], [-5.87, -7.0, 15.54], [-3.91, 0.0, 15.54], [-3.91, 1.44, 17.49], [-5.87, -8.34, 17.49], [-5.87, -7.0, 19.45], [-3.91, 0.0, 19.45], [-3.91, 1.44, 21.41], [-5.87, -8.34, 21.41], [-5.87, -7.0, 23.36], [-3.91, 0.0, 23.36], [-3.93, 1.41, 25.37], [-5.89, -8.34, 25.35], [-5.83, -7.03, 27.34], [-3.95, 0.12, 27.45], [-2.8, -1.18, 30.9], [-5.54, -8.05, 29.52], [-9.78, -1.01, 8.17], [-3.91, -10.95, 7.44], [-3.91, -9.69, 9.56], [-9.78, -2.78, 9.7], [-9.78, -1.41, 11.65], [-3.91, -11.08, 11.6], [-3.91, -9.68, 13.58], [-9.78, -2.78, 13.58], [-9.78, -1.44, 15.54], [0.0, 0.0, 15.54], [-3.91, -9.68, 17.49], [-9.78, -2.78, 17.49], [-9.78, -1.44, 19.45], [0.0, 0.0, 19.45], [-3.91, -9.68, 21.41], [-9.78, -2.78, 21.41], [-9.78, -1.44, 23.36], [0.0, 0.0, 23.36], [-3.92, -9.64, 25.28], [-9.75, -2.79, 25.3], [-9.69, -1.41, 27.22], [-0.02, 0.03, 27.23], [-3.74, -9.63, 29.26], [-9.63, -2.69, 29.19], [-8.4, -2.35, 40.65], [-3.5, -6.98, 38.6], [-8.39, -2.34, 36.58], [-3.46, -6.92, 34.1], [-8.29, -2.16, 32.01], [-3.48, -6.8, 30.52], [-6.44, 3.21, 40.65], [-1.55, -1.42, 38.6], [-6.44, 3.22, 36.58], [-1.33, -1.51, 34.49], [-6.34, 2.7, 32.35], [-8.11, 4.45, 29.76], [-4.49, -9.76, 40.65], [-3.5, 2.29, 38.6], [-4.48, -9.76, 36.58], [-7.42, -8.54, 34.58], [-4.85, -9.8, 32.3], [-3.65, 1.6, 29.74], [-6.44, -6.05, 40.65], [-9.37, -5.13, 38.6], [-6.44, -6.05, 36.58], [-9.43, -5.2, 34.17], [-6.47, -6.15, 31.94], [-9.66, -5.32, 30.94], [-2.53, -4.2, 40.65], [-5.46, -3.27, 38.6], [-2.52, -4.2, 36.58], [-5.51, -3.44, 34.36], [-2.19, -4.08, 32.26], [-5.05, -2.92, 31.37], [-4.49, -0.49, 40.65], [-7.42, 0.43, 38.6], [-4.48, -0.49, 36.58], [-7.56, 0.43, 34.73], [-4.42, -0.32, 33.14], [-5.74, -0.41, 29.9]], "largest_force_eV_per_A": 0.046}, "notes_on_the_results": {"warnings": ["The joined cell has rearranged, moving an atom of Ga in Ga₂AsP by 3.3 Å and an atom of Mg in SrMg by 2.0 Å, and another search could end elsewhere.", "The crystals have begun to react or mix, and the values include that. These atoms have lost at least half of their shortest bonds to their own crystal, and are bonded to the other: 1 Ga of Ga₂AsP (from P to Mg).", "In the joined cell, through much of the slab of SrMg, some distances between neighbours have changed by about 0.3 Å beyond any strain, so it may no longer have the structure that is named."]}, "run_times": ["structure search with the learned potential PET-MAD and D3 (156 atoms): 330 s on 16 vCPUs (AMD EPYC).", "r²SCAN+rVV10 potentials and edges of a bulk crystal in our DFT code (4 atoms): 7 s on 16 vCPUs (Intel Xeon).", "HSE06 band edges of a bulk crystal in our DFT code (4 atoms): 6 s on 16 vCPUs (AMD EPYC).", "r²SCAN+rVV10 relaxation of a slab in our DFT code, 4 runs (120 to 156 atoms): 74 to 425 s each on 16 vCPUs (AMD EPYC).", "r²SCAN+rVV10 single point of a slab in our DFT code, 2 runs (156 atoms): 209 to 309 s each on 60 vCPUs (AMD EPYC).", "r²SCAN+rVV10 single point of a slab in our DFT code, 2 runs (120 atoms): 217 to 409 s each on 16 vCPUs (AMD EPYC, Intel Xeon).", "r²SCAN+rVV10 relaxation of a slab in our DFT code, 3 runs (36 to 156 atoms): 44 to 5,482 s each on 16 vCPUs (AMD EPYC, Intel Xeon).", "r²SCAN+rVV10 single point of a slab in our DFT code, 2 runs (36 atoms): 172 to 176 s each on 16 vCPUs (AMD EPYC).", "r²SCAN+rVV10 single point of a slab in our DFT code (156 atoms): 2,612 s on 60 vCPUs (Intel Xeon)."]}